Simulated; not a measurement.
{"material": "Fm-3m Pd(100) on Immm RbO(011)", "family": "metals on semiconductors and insulators", "design": {"substrate": "RbO", "film": "Pd", "fit": 1}, "method": "One abrupt interface between two stoichiometric slabs in vacuum, at 0 K, with the film strained to the substrate. Indices are on the axes of each space group's standard setting. Each crystal was relaxed beforehand in r²SCAN+rVV10 in VASP. The learned potential PET-MAD ranked its faces and endings, and with D3 chose the arrangement, and but for magnetic metals and some other magnets set the film's thinning and inner displacements and each slab's far face, which DFT holds as they are. r²SCAN+rVV10 in our DFT code (PAW, 480 eV, dipole correction) relaxed up to 6 Å on each side of the interface, and the same atoms of each slab alone, for up to three pairs of endings. The values are those of the pair with the highest work of separation less the cost of its two cuts, which is the potential's less what the bare slabs gain in DFT. Band edges are those of the unstrained bulk crystals in HSE06, plus any spin–orbit shift from r²SCAN in VASP, lined up by the atoms' potentials in each slab's middle, and followed to the interface along any field there.", "check_against_measurements": {"summary": "The barriers were compared with published measurements on 249 pairs, whatever face was measured and with a pair's two barriers related by its measured gap, and were 0.45 eV off for electrons and 0.53 for holes (root mean square), with the largest misses on wide gaps. Their differences between two substrates under one metal beat predicting none, though for electrons only narrowly without the gaps of over 5 eV, but those between two metals on one substrate didn't: they were 0.44 eV off against 0.38, though 70% of those measured at 0.2 eV or more had the right sign. The works were compared with those of 62 pairs, mostly from liquid drops on ceramics or glass and then raised by 28% (the median by which the solid metals' calculated surface energies exceed their liquids' measured surface tensions), and were 0.76 J/m² too high on average, most of all on nitrides, SiC and diamond, and their differences were worse than predicting none (1.04 against 0.54 J/m²). The dipole is unchecked. Where two metals' barriers were calculated to differ by 0.65 eV or more, the measured difference was typically a third of that, so a ranking of metals is the calculation's, and may not hold in real contacts. The 25 electron barriers that were calculated at 0.6 eV or less, with 1.5 eV or more for holes, were 0.5 eV too low on average. About a fifth of the library was added after this comparison: most of its magnets, ordered alloys and semimetals, every crystal of over 24 atoms, and those with Pr, Nd or a noble gas. Eleven electron barriers with those metals, seven of them Cr's, were then 0.77 eV off, or 0.43 without Cr on BN, which was 2.2 eV too low. Three more were stopped unfinished.", "properties": {"electron barrier": {"bar": "missed, with an error in a change of substrate of 0.63 eV, against a bar of 0.40 and 1.31 for predicting no change", "least_change_taken_as_resolved": "0.65 eV"}, "hole barrier": {"bar": "missed, with an error in a change of substrate of 0.80 eV, against a bar of 0.40 and 1.71 for predicting no change", "least_change_taken_as_resolved": "0.8 eV"}}, "failed": {"a barrier's change between two metals on one substrate": "an error of 0.44 eV, against a bar of 0.40 and 0.38 for predicting no change", "work of separation": "an error in a change of 1.04 J/m², against a bar of 0.45 and 0.54 for predicting no change"}}, "known_limit": "Against measurements of liquid metals on crystals with a gap, this method's works of separation did worse than predicting no change. They are those of ideal, clean faces, and can be many times the measured ones, above all on diamond, SiC and nitrides. Our DFT code often warns that a k-mesh, which is shifted off Γ, lacks the crystal's symmetry. For 107 bulk crystals with that warning, the HSE06 gaps were within 0.1 eV of VASP's. Its effect on the slabs is untested.", "warnings": ["Nothing tests how far the two crystals would react in time, or whether this interface could be grown. Other faces, endings or oxygen contents can give very different values."], "substrate": {"formula": "RbO", "space_group": "Immm", "lattice_lengths_A": [4.14, 5.951, 7.025], "face": "(011)", "cells_in_the_ending": 1, "outer_planes_before_relaxing": "Rb, O at 0.5 Å, O at 1.7 Å, Rb at 2.2 Å", "on_the_relaxed_bare_face": "each element's outermost atom lies at a depth of 0.0 Å for Rb and 0.6 Å for O", "hse06_gap_eV": 3.5, "r2scan_rvv10_gap_without_spin_orbit_coupling_eV": 2.21, "spin_orbit_coupling_included": true, "bare_ionisation_energy_eV": 2.63, "bare_electron_affinity_eV": -0.87}, "film": {"formula": "Pd", "space_group": "Fm-3m", "lattice_lengths_A": [3.897, 3.897, 3.897], "face": "(100)", "cells_in_the_ending": 1, "outer_planes_before_relaxing": "Pd, Pd at 1.9 Å", "note": "The lattice lengths are the unstrained crystal's, and the bare levels the strained film's.", "bare_work_function_eV": 5.18}, "fit": "10 cells of Pd(100) on 4 of RbO(011), with [010] along [3-11], in 76.2 Å² and 124 atoms; the film is strained by +1.7% and −1.3% in the plane and −0.1% along its normal", "values": {"electron_barrier_eV": 2.67, "hole_barrier_eV": 0.83, "work_of_separation_J_per_m2": 0.65, "shortest_distance_across_A": 3.18, "interface_dipole_eV": 3.38}, "standard_errors": {}, "definitions": {"electron_barrier_eV": "The substrate's conduction edge less the Fermi level.", "hole_barrier_eV": "The Fermi level less the substrate's valence edge.", "work_of_separation_J_per_m2": "The energy to part the interface into two relaxed slabs, with the film still strained.", "shortest_distance_across_A": "The shortest distance between an atom of the substrate and one of the film.", "interface_dipole_eV": "How far joining raises the film's levels against the substrate's, from where a common vacuum level puts them."}, "search": ["the learned potential PET-MAD, with D3's dispersion, relaxed 32 placings, and has a work of separation of 0.72 J/m² for this one", "RbO ends, before relaxing and in one cell of its face, in Rb, O at 0.5 Å, O at 1.7 Å, Rb at 2.2 Å"], "other_endings": [], "bonding": "shortest distance across 3.18 Å (Pd–Rb, the film's atom first); contacts within 1.17 times their covalent radii and 0.7 Å of both atoms' shortest: Pd–Rb 13.1 per nm² at 3.18–3.67 Å", "structure": {"cell_A": [[-6.21, 4.603, 0.0], [-4.14, -9.207, 0.0], [0.0, 0.0, 43.2]], "symbols": "Rb O O Rb Rb O O Rb Rb O O Rb Rb O O Rb Rb O O Rb Rb O O Rb Rb O O Rb Rb O O Rb Rb O O Rb Rb O O Rb Rb O O Rb Rb O O Rb Rb O O Rb Rb O O Rb Rb O O Rb Rb O O Rb Pd Pd Pd Pd Pd Pd Pd Pd Pd Pd Pd Pd Pd Pd Pd Pd Pd Pd Pd Pd Pd Pd Pd Pd Pd Pd Pd Pd Pd Pd Pd Pd Pd Pd Pd Pd Pd Pd Pd Pd Pd Pd Pd Pd Pd Pd Pd Pd Pd Pd Pd Pd Pd Pd Pd Pd Pd Pd Pd Pd", "substrate_atoms": 64, "positions_from_the_learned_potential_A": [[-6.22, -2.98, 7.22], [-6.23, -0.15, 7.78], [-4.16, -3.76, 8.92], [-4.15, -0.96, 9.47], [-4.14, -3.7, 11.79], [-4.14, -0.9, 12.32], [-6.21, -4.52, 13.48], [-6.21, -1.73, 14.02], [-6.21, -4.45, 16.33], [-6.21, -1.66, 16.86], [-6.21, -0.68, 18.02], [-4.13, -2.47, 18.6], [-6.17, -0.62, 20.96], [-4.12, -2.45, 21.39], [-4.11, -1.5, 22.51], [-6.19, -3.21, 23.32], [-2.08, -2.98, 7.22], [-2.09, -0.15, 7.78], [-6.23, 0.84, 8.92], [-6.22, 3.65, 9.47], [-6.21, 0.91, 11.79], [-6.21, 3.7, 12.32], [-2.07, -4.52, 13.48], [-2.07, -1.73, 14.02], [-2.07, -4.45, 16.33], [-2.07, -1.66, 16.86], [-2.07, -0.68, 18.02], [-6.21, 2.13, 18.6], [-2.04, -0.63, 20.99], [-6.18, 2.15, 21.4], [-6.18, 3.11, 22.52], [-2.04, -3.26, 23.3], [-4.15, 1.63, 7.22], [-8.3, -4.75, 7.78], [-2.09, 0.84, 8.92], [-6.22, -5.56, 9.47], [-2.07, 0.91, 11.79], [-6.21, -5.5, 12.32], [-4.14, 0.08, 13.48], [-4.14, 2.88, 14.02], [-4.14, 0.15, 16.33], [-4.14, 2.95, 16.86], [-8.28, -5.28, 18.02], [-6.21, -7.08, 18.61], [-8.26, -5.22, 20.98], [-6.19, -7.06, 21.42], [-6.19, -6.07, 22.51], [-4.11, 1.38, 23.34], [-4.15, -7.58, 7.22], [-4.16, -4.75, 7.78], [-8.3, -3.76, 8.92], [-8.29, -0.96, 9.47], [-8.28, -3.7, 11.79], [-8.28, -0.9, 12.32], [-4.14, -9.13, 13.48], [-4.14, -6.33, 14.02], [-4.14, -9.06, 16.33], [-4.14, -6.26, 16.86], [-4.14, -5.28, 18.02], [-8.28, -2.47, 18.6], [-4.13, -5.22, 20.96], [-8.26, -2.45, 21.39], [-8.26, -1.45, 22.48], [-4.11, -7.8, 23.31], [-1.07, -0.93, 35.98], [-4.07, -8.53, 34.07], [-1.06, -0.93, 32.14], [-4.07, -8.53, 30.21], [-1.06, -0.94, 28.31], [-4.07, -8.54, 26.42], [-3.76, -1.39, 35.98], [-2.62, 0.22, 34.07], [-3.76, -1.39, 32.14], [-2.62, 0.22, 30.21], [-3.76, -1.38, 28.3], [-2.61, 0.22, 26.36], [-4.17, 1.37, 35.98], [-7.17, -6.23, 34.07], [-4.17, 1.37, 32.14], [-7.17, -6.23, 30.22], [-4.17, 1.37, 28.26], [-7.16, -6.21, 26.33], [-6.86, 0.91, 35.98], [-5.72, 2.52, 34.07], [-6.86, 0.91, 32.14], [-5.72, 2.51, 30.22], [-6.85, 0.9, 28.28], [-5.72, 2.52, 26.33], [-3.34, -4.16, 35.98], [-2.2, -2.55, 34.07], [-3.34, -4.16, 32.14], [-2.2, -2.55, 30.21], [-3.34, -4.16, 28.29], [-2.2, -2.52, 26.42], [-6.03, -4.62, 35.98], [-4.89, -3.01, 34.07], [-6.03, -4.62, 32.14], [-4.89, -3.0, 30.21], [-6.03, -4.62, 28.28], [-4.88, -3.0, 26.38], [-6.45, -1.86, 35.98], [-5.31, -0.24, 34.07], [-6.45, -1.85, 32.14], [-5.31, -0.24, 30.21], [-6.45, -1.85, 28.29], [-5.31, -0.25, 26.34], [-9.14, -2.32, 35.98], [-8.0, -0.7, 34.07], [-9.14, -2.32, 32.14], [-8.0, -0.7, 30.22], [-9.14, -2.3, 28.29], [-8.0, -0.71, 26.34], [-5.62, -7.38, 35.98], [-4.48, -5.77, 34.07], [-5.62, -7.38, 32.14], [-4.48, -5.77, 30.22], [-5.63, -7.36, 28.29], [-4.47, -5.75, 26.34], [-8.72, -5.08, 35.98], [-7.59, -3.47, 34.07], [-8.72, -5.08, 32.14], [-7.58, -3.47, 30.21], [-8.71, -5.09, 28.29], [-7.59, -3.46, 26.38]], "relaxed_positions_A": [[-6.22, -2.98, 7.22], [-6.23, -0.15, 7.78], [-4.16, -3.76, 8.92], [-4.15, -0.96, 9.47], [-4.14, -3.7, 11.79], [-4.14, -0.9, 12.32], [-6.21, -4.52, 13.48], [-6.21, -1.73, 14.02], [-6.21, -4.45, 16.33], [-6.21, -1.66, 16.86], [-6.21, -0.68, 18.02], [-4.14, -2.48, 18.57], [-6.18, -0.6, 20.9], [-4.12, -2.45, 21.41], [-4.12, -1.45, 22.46], [-6.2, -3.22, 23.31], [-2.08, -2.98, 7.22], [-2.09, -0.15, 7.78], [-6.23, 0.84, 8.92], [-6.22, 3.65, 9.47], [-6.21, 0.91, 11.79], [-6.21, 3.7, 12.32], [-2.07, -4.52, 13.48], [-2.07, -1.73, 14.02], [-2.07, -4.45, 16.33], [-2.07, -1.66, 16.86], [-2.07, -0.68, 18.02], [-6.21, 2.12, 18.57], [-2.05, -0.61, 20.92], [-6.19, 2.15, 21.42], [-6.19, 3.15, 22.48], [-2.05, -3.25, 23.31], [-4.15, 1.63, 7.22], [-8.3, -4.75, 7.78], [-2.09, 0.84, 8.92], [-6.22, -5.56, 9.47], [-2.07, 0.91, 11.79], [-6.21, -5.5, 12.32], [-4.14, 0.08, 13.48], [-4.14, 2.88, 14.02], [-4.14, 0.15, 16.33], [-4.14, 2.95, 16.86], [-8.28, -5.28, 18.02], [-6.21, -7.09, 18.57], [-8.27, -5.21, 20.92], [-6.2, -7.05, 21.42], [-6.2, -6.04, 22.47], [-4.12, 1.37, 23.34], [-4.15, -7.58, 7.22], [-4.16, -4.75, 7.78], [-8.3, -3.76, 8.92], [-8.29, -0.96, 9.47], [-8.28, -3.7, 11.79], [-8.28, -0.9, 12.32], [-4.14, -9.13, 13.48], [-4.14, -6.33, 14.02], [-4.14, -9.06, 16.33], [-4.14, -6.26, 16.86], [-4.14, -5.28, 18.02], [-8.28, -2.48, 18.57], [-4.13, -5.21, 20.9], [-8.26, -2.45, 21.41], [-8.26, -1.42, 22.45], [-4.12, -7.8, 23.31], [-1.07, -0.93, 35.98], [-4.07, -8.53, 34.06], [-1.06, -0.93, 32.14], [-4.07, -8.53, 30.21], [-1.06, -0.93, 28.3], [-4.07, -8.54, 26.4], [-3.76, -1.39, 35.98], [-2.62, 0.22, 34.06], [-3.76, -1.39, 32.14], [-2.62, 0.23, 30.21], [-3.77, -1.38, 28.29], [-2.61, 0.22, 26.35], [-4.17, 1.37, 35.98], [-7.17, -6.22, 34.06], [-4.17, 1.37, 32.14], [-7.17, -6.22, 30.21], [-4.17, 1.38, 28.26], [-7.17, -6.21, 26.32], [-6.86, 0.91, 35.98], [-5.72, 2.52, 34.06], [-6.86, 0.91, 32.14], [-5.72, 2.52, 30.21], [-6.85, 0.9, 28.27], [-5.73, 2.53, 26.32], [-3.34, -4.15, 35.98], [-2.2, -2.54, 34.06], [-3.34, -4.15, 32.14], [-2.2, -2.54, 30.21], [-3.33, -4.16, 28.28], [-2.21, -2.53, 26.4], [-6.03, -4.61, 35.98], [-4.89, -3.0, 34.06], [-6.03, -4.61, 32.14], [-4.89, -3.0, 30.21], [-6.03, -4.61, 28.28], [-4.88, -3.0, 26.37], [-6.45, -1.85, 35.98], [-5.31, -0.24, 34.06], [-6.45, -1.85, 32.14], [-5.31, -0.24, 30.21], [-6.45, -1.85, 28.28], [-5.31, -0.25, 26.33], [-9.14, -2.31, 35.98], [-8.0, -0.7, 34.06], [-9.14, -2.31, 32.14], [-8.0, -0.7, 30.21], [-9.14, -2.3, 28.28], [-8.0, -0.71, 26.32], [-5.62, -7.38, 35.98], [-4.48, -5.76, 34.06], [-5.62, -7.38, 32.14], [-4.48, -5.76, 30.21], [-5.63, -7.36, 28.28], [-4.48, -5.76, 26.34], [-8.72, -5.07, 35.98], [-7.59, -3.46, 34.06], [-8.72, -5.07, 32.14], [-7.58, -3.46, 30.21], [-8.71, -5.09, 28.28], [-7.6, -3.46, 26.37]], "largest_force_eV_per_A": 0.016}, "run_times": ["structure search with the learned potential PET-MAD and D3 (124 atoms): 272 s on 16 vCPUs (Intel Xeon).", "r²SCAN+rVV10 potentials and edges of a bulk crystal in our DFT code (4 atoms): 5 s on 16 vCPUs (AMD EPYC).", "HSE06 band edges of a bulk crystal in our DFT code (4 atoms): 6 s on 16 vCPUs (AMD EPYC).", "r²SCAN+rVV10 relaxation of a slab in our DFT code, 3 runs (60 to 124 atoms): 51 to 453 s each on 16 vCPUs (Intel Xeon).", "r²SCAN+rVV10 single point of a slab in our DFT code, 3 runs (60 to 124 atoms): 100 to 1,075 s each on 16 vCPUs (Intel Xeon)."]}